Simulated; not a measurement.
{"subject": "a clean grain boundary", "material": "NiSi2 (fluorite)", "boundary": "Σ75 (7-51)[11-2] symmetric tilt boundary", "method": "Plane-wave PAW DFT in our DFT code, at 0 K, without vibrations or spin–orbit coupling. The cell is a periodic bicrystal of 234 atoms, with two equivalent boundaries about 12 Å apart. r²SCAN relaxed its atoms (to 0.01 eV/Å, from a shaken start in place of the program's test for saddles) and its third vector, with the other two held at r²SCAN's bulk lattice. The boundary's energy is the bicrystal's excess over the perfect crystal, on the same k-points in the plane. The work of separation is the energy to part one boundary into two faces in the same repeat, so it has no plastic work and no larger reconstruction. The faces are as the cut leaves them, and may keep part of the boundary. r²SCAN relaxed the faces on a coarser mesh, and their energy is on the bicrystal's. The values in PBEsol and RPBE are single points on r²SCAN's structures, scaled evenly to each method's own bulk volume. The bicrystal's mesh has 30 k-points, a Gaussian smearing of 0.15 eV is extrapolated to none, and the smooth cutoff's middle is 480 eV in r²SCAN, 450 eV in PBEsol and 450 eV in RPBE. The search for lower electronic states was on for these energies.", "search": "Potentials only proposed the structures. 1,040 trials, many with annealing, varied the grains' slide and the boundary's number of atoms, in repeats of up to 2 coincidence cells, at the crystal's own composition. Most ran on the learned potential NEP89, and the learned potential PET-MAD ranked the best. The first two searches, which were independent, ended on the same energy. r²SCAN relaxed 4 candidates, and this is the lowest that ended soundly, or the simplest within 0.003 J/m² plus 0.7% of it. The cut is the weakest that the potential found among 150 flat and wavy ones, with the two weakest compared in r²SCAN.", "lab_check": "Our energies of conducting compounds' boundaries have no lab check, as we found no usable measurement.", "our_tests": "These are of samples from all our crystals. Of 62 boundaries searched again, about three times as long and from other seeds, 4 fell by 3 to 5% in energy and no other by over 1%. In 30, grains 1.7 times as thick changed the energy by 1.3% on average (at most 6.5%), and the excess volume by 0.03 Å (10% of its mean). Relaxing 13 again, with no symmetry and the program's own tolerances and test for saddles, left 12 within 0.5%, while one grain of the other transformed. On six, VASP's r²SCAN was within 3% of our DFT code's in the work of separation, and in the energy within 4%, or 0.003 J/m² for a twin of 0.02.", "doubts": ["Its work of separation is an upper bound, as a larger repeat or a further search may find a weaker cut.", "Some of these results are doubtful; see the notes after them."], "geometry": {"relation": "The upper grain is the lower one turned by 180° about the boundary's normal.", "disorientation_deg": 23.1, "lower_grain's_directions": {"x": "[11-2]", "y": "[354]"}, "r²SCAN_lattice_constants_A": [5.386, 5.386, 5.386], "in_series": ["symmetric tilt about [11-2], at 23.1° (the tilt angle, which is 0° on (1-10))"]}, "boundary_energy_J_m2": {"r²SCAN": 0.94, "PBEsol": 0.937, "RPBE": 0.798}, "work_of_separation_J_m2": {"r²SCAN": 1.79, "PBEsol": 2.02, "RPBE": 1.34}, "agreement": "The methods agree on the sign of the boundary's energy, and span 15% of r²SCAN's value. The methods agree on the sign of the work of separation, and span 38% of r²SCAN's value.", "r²SCAN_form": {"about": "A bond joins unlike atoms within 2.92 Å, so any between like atoms go uncounted. An atom is disturbed if its nearest shells, of twelve or more atoms, lie, as a root mean square, over a tenth of the shortest bond from their places in either grain. A hole's radius is the distance from its middle to the nearest nucleus. Counts are for one boundary.", "excess_volume_A3_per_A2": 0.3, "repeat_in_coincidence_cells": 2, "repeat's_area_A2": 125.6, "the_boundary's_plane_is": "no mirror or glide plane", "disturbed_atoms_per_nm2": 54.1, "net_bonds_missing_per_nm2": 11.1, "bonds_cut_in_separation_per_nm2": 16.7, "shortest_distances_A": {"bicrystal": {"Ni–Ni": 2.53, "Ni–Si": 2.19, "Si–Si": 2.29}, "bulk": {"Ni–Ni": 3.81, "Ni–Si": 2.33, "Si–Si": 2.69}}, "roomiest_hole's_radius_A": {"bicrystal": 2.36, "bulk": 2.33}}, "r²SCAN_sites": {"about": "The 12 most disturbed of the boundary's unlike sites, and then the bulk's.", "columns": ["element", "height_over_the_boundary_A", "in_each_repeat", "bonds", "shortest_bond_A", "mean_bond_A", "voronoi_volume_A3", "bader_charge_e"], "rows": [["Si", -0.18, 1, 1, 2.22, 2.22, 16.9, 0.4], ["Ni", -0.39, 1, 5, 2.19, 2.37, 13.8, -0.33], ["Si", -0.5, 1, 2, 2.21, 2.25, 14.6, 0.36], ["Si", 1.37, 1, 3, 2.19, 2.33, 16.3, 0.46], ["Si", -0.3, 1, 3, 2.45, 2.51, 16.2, 0.17], ["Si", 0.71, 1, 3, 2.28, 2.31, 14.8, 0.3], ["Ni", 1.45, 1, 6, 2.25, 2.35, 14.8, -0.52], ["Si", 0.41, 1, 3, 2.26, 2.28, 14.3, 0.36], ["Ni", 0.54, 1, 7, 2.22, 2.26, 11.2, -1.22], ["Ni", 0.58, 1, 7, 2.22, 2.27, 11.2, -1.2], ["Si", -1.08, 1, 3, 2.26, 2.28, 14.4, 0.4], ["Ni", 1.62, 1, 7, 2.21, 2.34, 11.9, -0.81], ["Ni", "bulk", null, 8, 2.33, 2.33, 11.0, -0.98], ["Si", "bulk", null, 4, 2.33, 2.33, 14.0, 0.49]]}, "r²SCAN_other_forms": [{"repeat_in_coincidence_cells": 1, "boundary_energy_J_m2": 0.974, "excess_volume_A3_per_A2": 0.17}, {"repeat_in_coincidence_cells": 1, "boundary_energy_J_m2": 0.993, "excess_volume_A3_per_A2": 0.18}], "r²SCAN_structure": {"about": "The relaxed bicrystal, in Cartesian Å. One boundary lies at z = 12.43, and the other at about 0.", "cell": [[13.193, 0.0, 0.0], [-3.298, 9.521, 0.0], [0.0, 0.0, 24.85]], "atoms": ["Si 4.59 5.13 0.41", "Ni 6.67 6.06 0.54", "Si 2.22 6.72 0.57", "Si 6.64 8.33 0.57", "Ni 0.05 6.05 0.58", "Si 8.83 6.72 0.61", "Si 0.03 8.34 0.62", "Ni 8.84 8.99 0.62", "Ni 2.29 9.04 0.66", "Si 7.87 0.31 0.69", "Si 11.20 4.93 0.71", "Si 1.12 0.23 0.73", "Si 11.68 2.62 1.37", "Si 5.82 1.73 1.39", "Ni 7.99 2.53 1.45", "Ni 0.98 2.45 1.62", "Si 3.16 3.25 1.68", "Si 7.87 4.79 2.06", "Si 1.09 4.77 2.10", "Ni 3.30 5.56 2.26", "Ni 9.93 5.83 2.37", "Si 5.50 6.37 2.41", "Si -1.09 6.47 2.47", "Si 3.34 7.93 2.48", "Si 9.93 8.10 2.50", "Ni 5.51 8.68 2.64", "Ni -1.03 8.77 2.70", "Si 1.19 9.48 2.72", "Si 7.76 9.50 2.73", "Si 8.87 1.44 3.22", "Si 2.21 1.46 3.26", "Ni 4.48 2.19 3.37", "Si 6.74 2.95 3.42", "Ni 11.01 2.16 3.51", "Si -0.02 2.93 3.61", "Si 10.98 4.47 3.85", "Si 4.46 4.45 3.87", "Ni 6.64 5.22 4.04", "Ni 0.01 5.24 4.10", "Si 2.19 6.00 4.18", "Si 8.78 6.03 4.24", "Si 6.64 7.57 4.37", "Si 0.02 7.56 4.44", "Ni 2.23 8.31 4.50", "Ni 8.82 8.34 4.58", "Si 4.44 9.09 4.67", "Si -2.18 9.10 4.72", "Si 5.50 1.04 5.10", "Si 12.12 1.06 5.16", "Ni 7.68 1.81 5.27", "Ni 1.15 1.83 5.34", "Si 3.35 2.56 5.40", "Si 9.89 2.56 5.45", "Si 7.73 4.09 5.71", "Si 1.13 4.10 5.74", "Ni 3.32 4.86 5.85", "Ni 9.90 4.86 5.90", "Si 5.50 5.62 5.98", "Si -1.13 5.62 6.03", "Si 3.32 7.16 6.23", "Si 9.88 7.16 6.30", "Ni 5.53 7.92 6.38", "Ni -1.13 7.93 6.44", "Si 1.09 8.69 6.54", "Si 7.72 8.68 6.62", "Si 8.79 0.65 6.98", "Si 2.18 0.65 7.05", "Ni 4.39 1.41 7.17", "Ni 10.99 1.41 7.22", "Si 6.58 2.18 7.28", "Si 0.01 2.18 7.34", "Si 4.42 3.72 7.54", "Si 11.02 3.71 7.54", "Ni 6.59 4.50 7.65", "Ni -0.01 4.49 7.69", "Si 2.19 5.23 7.83", "Si 8.76 5.26 7.86", "Si -0.01 6.78 8.16", "Si 6.56 6.78 8.18", "Ni 2.17 7.52 8.18", "Ni 8.80 7.52 8.33", "Si 4.35 8.30 8.39", "Si -2.18 8.30 8.53", "Si 5.46 0.24 8.89", "Si 12.06 0.25 8.96", "Ni 7.67 1.02 9.01", "Ni 1.05 1.03 9.11", "Si 3.26 1.71 9.21", "Si 9.87 1.75 9.24", "Si 7.71 3.32 9.28", "Si 1.10 3.35 9.41", "Ni 3.29 4.06 9.46", "Ni 9.88 4.09 9.47", "Si -1.14 4.91 9.66", "Si 5.48 4.89 9.69", "Si 3.19 6.41 10.05", "Si 10.02 6.41 10.05", "Ni 5.34 7.22 10.10", "Ni -1.00 7.15 10.19", "Si 7.51 7.96 10.30", "Si 1.18 7.83 10.34", "Si 5.40 9.43 10.92", "Si -1.24 9.35 10.98", "Ni 4.35 0.50 11.00", "Ni 10.98 0.66 11.03", "Si 6.55 1.24 11.11", "Si 4.37 2.84 11.13", "Si -0.02 1.46 11.15", "Ni 6.54 3.50 11.16", "Si 11.02 3.01 11.19", "Ni -0.03 3.88 11.33", "Si 8.64 4.42 11.35", "Si 2.16 4.69 11.45", "Si 8.47 6.66 11.92", "Ni 10.46 7.79 12.03", "Si 0.36 6.26 12.13", "Si 5.26 6.62 12.24", "Si 5.31 4.39 12.83", "Ni 3.22 3.46 12.97", "Si 7.67 2.80 12.99", "Si 3.26 1.19 13.00", "Ni 9.84 3.47 13.01", "Si 1.07 2.80 13.04", "Si 9.86 1.19 13.04", "Ni 1.06 0.53 13.05", "Ni 7.61 0.48 13.08", "Si 2.03 9.21 13.11", "Si -1.30 4.59 13.14", "Si 8.77 9.29 13.16", "Si -1.79 6.90 13.80", "Si 4.07 7.79 13.81", "Ni 1.90 6.99 13.88", "Ni 8.91 7.07 14.04", "Si 6.73 6.27 14.10", "Si 2.02 4.73 14.48", "Si 8.81 4.75 14.52", "Ni 6.59 3.96 14.69", "Ni -0.03 3.69 14.80", "Si 4.39 3.16 14.83", "Si 10.99 3.05 14.89", "Si 6.56 1.59 14.91", "Si -0.03 1.42 14.93", "Ni 4.38 0.84 15.06", "Ni 10.92 0.75 15.13", "Si 8.71 0.05 15.15", "Si 2.14 0.02 15.16", "Si 1.02 8.08 15.64", "Si 7.68 8.06 15.68", "Ni 5.42 7.33 15.80", "Si 3.15 6.57 15.84", "Ni -1.12 7.36 15.94", "Si 9.92 6.59 16.03", "Si -1.09 5.05 16.28", "Si 5.43 5.07 16.30", "Ni 3.26 4.31 16.47", "Ni 9.88 4.29 16.53", "Si 7.71 3.53 16.60", "Si 1.12 3.49 16.67", "Si 3.25 1.96 16.79", "Si 9.88 1.96 16.86", "Ni 7.67 1.21 16.92", "Ni 1.08 1.18 17.00", "Si 5.46 0.43 17.09", "Si 12.08 0.42 17.15", "Si 4.40 8.48 17.53", "Si -2.22 8.46 17.59", "Ni 2.22 7.71 17.70", "Ni 8.74 7.69 17.77", "Si 6.54 6.96 17.82", "Si 0.01 6.96 17.87", "Si 2.17 5.43 18.13", "Si 8.77 5.42 18.16", "Ni 6.58 4.67 18.27", "Ni 0.00 4.67 18.33", "Si 4.40 3.90 18.41", "Si 11.02 3.90 18.46", "Si 6.57 2.36 18.65", "Si 0.02 2.36 18.73", "Ni 4.36 1.60 18.81", "Ni 11.02 1.59 18.87", "Si 8.80 0.83 18.97", "Si 2.17 0.84 19.04", "Si 1.10 8.87 19.41", "Si 7.72 8.87 19.47", "Ni 5.51 8.11 19.60", "Ni -1.10 8.11 19.64", "Si 3.31 7.34 19.70", "Si 9.89 7.34 19.77", "Si 5.48 5.80 19.96", "Si -1.12 5.81 19.97", "Ni 3.31 5.02 20.08", "Ni 9.90 5.04 20.12", "Si 7.70 4.29 20.26", "Si 1.13 4.26 20.28", "Si 9.90 2.74 20.59", "Si 3.33 2.75 20.60", "Ni 7.72 2.00 20.61", "Ni 1.10 2.00 20.76", "Si 5.54 1.22 20.82", "Si 12.07 1.22 20.96", "Si 4.43 9.29 21.32", "Si -2.17 9.27 21.39", "Ni 2.22 8.50 21.43", "Ni 8.84 8.49 21.53", "Si 6.63 7.81 21.63", "Si 0.02 7.77 21.66", "Si 2.19 6.20 21.71", "Si 8.80 6.17 21.83", "Ni 6.61 5.46 21.89", "Ni 0.01 5.43 21.89", "Si 11.04 4.61 22.09", "Si 4.42 4.63 22.11", "Si 6.70 3.11 22.47", "Si -0.13 3.11 22.48", "Ni 4.56 2.30 22.53", "Ni 10.90 2.37 22.62", "Si 2.38 1.56 22.72", "Si 8.72 1.69 22.77", "Si 4.50 0.09 23.34", "Si 11.14 0.17 23.40", "Ni 5.55 9.02 23.42", "Ni -1.08 8.86 23.46", "Si 3.35 8.28 23.54", "Si 5.52 6.68 23.56", "Si 9.91 8.06 23.58", "Ni 3.35 6.02 23.59", "Si -1.13 6.51 23.61", "Ni 9.92 5.64 23.75", "Si 1.25 5.10 23.77", "Si 7.74 4.83 23.87", "Si 1.43 2.87 24.35", "Ni -0.56 1.73 24.46", "Si 9.54 3.26 24.55", "Si 4.64 2.90 24.67"]}, "notes_on_the_results": {"doubts": ["Few or none of the search's random starts led straight to this form, so a lower one may well exist.", "The grains are distorted even in their middles (an atom's neighbours lie up to 0.28 Å from their places), so the two boundaries interact. ", "Its other forms may differ from it only in their grains' thickness."]}, "run_times": ["search for the boundary's low forms, on the learned potential NEP89 (in LAMMPS) and the learned potential PET-MAD, 2 runs: 1,383 to 1,483 s each on 16 vCPUs (AMD EPYC).", "r²SCAN relaxation of the bulk, in our DFT code (3 atoms): 19 s on 16 vCPUs (AMD EPYC).", "r²SCAN relaxation of one form of the boundary, with single points of it and of the perfect crystal, in our DFT code, 3 runs (114 to 120 atoms): 499 to 693 s each on 16 vCPUs (AMD EPYC).", "r²SCAN relaxation of one form of the boundary, with single points of it and of the perfect crystal, in our DFT code (234 atoms): 1,035 s on 32 vCPUs (AMD EPYC).", "r²SCAN single points of the bicrystal and the perfect crystal, in our DFT code, 3 runs (114 to 234 atoms): 514 to 1,580 s each on 32 vCPUs (AMD EPYC, Intel Xeon).", "search for the weakest cut, on the learned potential PET-MAD (234 atoms): 297 s on 16 vCPUs (AMD EPYC).", "r²SCAN relaxation and single point of the cleaved cell, in our DFT code, 2 runs (234 atoms): 1,536 to 1,847 s each on 32 vCPUs (AMD EPYC).", "PBEsol relaxation of the bulk, in our DFT code (3 atoms): 17 s on 16 vCPUs (AMD EPYC).", "PBEsol single points of the bicrystal and the perfect crystal, in our DFT code (234 atoms): 406 s on 32 vCPUs (AMD EPYC).", "PBEsol single point of the cleaved cell, in our DFT code (234 atoms): 1,213 s on 32 vCPUs (Intel Xeon).", "RPBE relaxation of the bulk, in our DFT code (3 atoms): 24 s on 16 vCPUs (AMD EPYC).", "RPBE single points of the bicrystal and the perfect crystal, in our DFT code (234 atoms): 611 s on 32 vCPUs (AMD EPYC).", "RPBE single point of the cleaved cell, in our DFT code (234 atoms): 702 s on 32 vCPUs (AMD EPYC)."]}